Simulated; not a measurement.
{"property": "local vibrational modes of a defect", "host": "monoclinic ZrO₂", "formula": "ZrO2", "defect": "an interstitial N", "symbol": "N_i", "charge": "+2", "space_group_of_the_host": "P2_1/c", "series": ["Local modes of an interstitial atom in monoclinic ZrO₂", "Local modes of N_i in monoclinic ZrO₂, by charge", "Local modes of N_i(+2) across hosts"], "method": "Every value is calculated by DFT, and not measured, in the plane-wave PAW program VASP 6.6.1, and is in the meta-GGA r²SCAN unless it's under another method's name. The cell has 72 sites, on the lattice of r²SCAN in our DFT code, with one mean-value k-point, a cutoff of 500 eV and the PAW files N_GW_new, O_GW_new and Zr_sv_GW. Its charge has a uniform background, and its forces no correction for that. Each run began with a rough one in PBEsol, from neutral atoms, whose mismatch in charge can set off a BRMIX warning there. The form and spin that it starts from were the lowest at this charge in HSE06, in a search of many sites, shapes and spins in our DFT code, in which this charge is stable for some Fermi levels. That leaves out states whose carrier spreads into the host's bands. Such a search misses a lower form in about 4% of cases. r²SCAN relaxed that start, and moved the light atom (N#1) by ±0.02 Å along three axes. The other force constants began as the perfect supercell's in r²SCAN, with guessed springs for new bonds. Those that a local mode needs were then calculated, by further moves along it, until at least 95% of it lay along calculated moves. That analysis is by our own code. To compare methods, the screened hybrid HSE06 and the GGAs PBEsol and RPBE were each set to relax the defect in that cell, and to move it there along the highest of those modes, up to three (only the highest of a degenerate set), allowing for a small change in their shape. All keep that one lattice. Each method's own would change its values. There is no dispersion term, spin–orbit coupling, temperature or zero-point expansion of the lattice.", "lab_check": "For modes of heavier atoms, r²SCAN passed a check against 45 measured lines in semiconductors, with none in an oxide. It found no mode for one. Its harmonic values of the rest were 2.0% off on average and 9% at worst, and its changes between defects in one host were 8% off, with the right sign in 269 of the 270 that were over 3%. HSE06 was about 2% off, and PBEsol and RPBE 3 to 4% too low. Over both H and heavier atoms, 45 isotope shifts were 4.6% off. Most of the measured lines were read in abstracts, reviews and tables, and no mode in a gap of the host's bands was among them.", "known_error": "In 95 defects in oxides, nitrides and other crystals with wide gaps, a cell of about twice this size changed local modes by 0.5% on average and 2.6% at most, but for one that relaxed otherwise. A 2×2×2 k-mesh changed those of about 120 defects by 0.2% on average and 3% at most. Harder PAW files at 950 eV changed 115 defects' modes by 0.5% on average and 7% at most. Moving every atom changed three defects' by at most 0.2%. A mode near a band's edge can count as local in one cell and not in another, and one can be missed if it's weakly localised, above all in a gap, or if it lies mostly on a displaced neighbour. Under 1,000 cm⁻¹ HSE06's values, which come from its forces, are now and then rough. ", "definitions": "A local mode here lies outside the perfect crystal's phonon bands (over 1% above their top, or in a gap and 2.5% clear of them), and has at least 30% of its kinetic energy on the light atoms and their neighbours. The defect's other atoms may have modes of their own, which are given apart, and only where they were calculated and lie over 2% above the bands. The point group is that of the atoms within about 3 Å of the defect, to 0.05 Å. Modes that it makes degenerate are given as one, at their mean, since the cell's shape and its k-points can split them, and can lower the point group too. Wavenumbers are harmonic unless they're called anharmonic, and are for each element's commonest isotope. Whether a mode shows in infrared absorption or Raman scattering isn't calculated. A light atom's force constants and own wavenumbers are with every other atom held, along its three principal axes, and aren't lines of a spectrum. Its quartiles are those of the wavenumbers among which its kinetic energy along that axis is shared once all atoms move. Inside the host's bands these are rough, since they rest mostly on the perfect crystal's force constants, and are no sharp lines. A small v is a vacancy.", "structure_in_r²SCAN": {"shape": "One N lies between the sites, with 2 O at 1.36 to 1.37 Å and 3 Zr at 2.41 to 2.93 Å.", "point_group": "C1", "atoms_Å": {"N#1": "0.000 0.000 0.000", "O#2": "0.297 0.871 -1.003", "O#3": "0.635 -1.190 -0.256", "Zr#4": "-1.269 0.381 2.013", "Zr#5": "2.355 -0.009 -1.091", "Zr#6": "-0.959 2.720 -0.508"}, "largest_force_left_eV/Å": 0.008}, "electrons_in_r²SCAN": {"net_spin_μB": 1, "moments_in_the_atoms'_spheres_μB": {"N#1": 0.55, "O#2": 0.12, "O#3": 0.1}, "least_gap_within_one_spin_at_the_k_point_eV": 3.0, "energies_of_other_net_spins_above_it_unrelaxed_eV": {"3 μB": 4.35}}, "top_of_the_host's_phonon_bands_in_r²SCAN": "806 cm⁻¹, from the force constants of a perfect cell of 144 sites. Those lack the long-range field of the longest longitudinal optical waves, which may lie higher, or in a gap. Without that field a gap among the optical bands can also close, and a mode in it then isn't listed.", "local_modes": [{"r²SCAN_wavenumber_cm⁻¹": 1102, "degeneracy": 1, "lies": "37% above the host's phonon bands", "shares_of_its_kinetic_energy": {"N#1": 0.63, "O#2": 0.22, "O#3": 0.14}, "moves_for_a_longest_of_1": {"N#1": "-0.57 0.10 0.81", "O#2": "0.19 0.23 -0.46", "O#3": "0.24 -0.32 -0.20"}, "changes_of_bonds_with_those_moves": {"N#1–O#2": 1.19, "N#1–O#3": 0.93, "N#1–Zr#4": -1.02, "N#1–Zr#5": 0.87, "N#1–Zr#6": -0.14}, "isotopes_in_r²SCAN": [{"change": "¹⁵N in place of ¹⁴N at N#1", "wavenumber_cm⁻¹": 1079, "shift_cm⁻¹": -23.2}], "by_method_cm⁻¹": {"r²SCAN": 1102, "HSE06": 1174, "PBEsol": 1083, "RPBE": 1066}, "methods'_range_as_%_of_their_mean": 9.8}, {"r²SCAN_wavenumber_cm⁻¹": 924, "degeneracy": 1, "lies": "15% above the host's phonon bands", "motion": "N#1 moves to and fro between O#2 and O#3, lengthening one distance as it shortens the other: an asymmetric stretch.", "shares_of_its_kinetic_energy": {"N#1": 0.61, "O#3": 0.19, "O#2": 0.14}, "moves_for_a_longest_of_1": {"N#1": "-0.19 0.95 -0.24", "O#2": "-0.04 -0.33 0.30", "O#3": "0.21 -0.47 -0.09"}, "changes_of_bonds_with_those_moves": {"N#1–O#2": -1.18, "N#1–O#3": 1.39, "N#1–Zr#6": -1.01}, "isotopes_in_r²SCAN": [{"change": "¹⁵N in place of ¹⁴N at N#1", "wavenumber_cm⁻¹": 905, "shift_cm⁻¹": -19.0}], "by_method_cm⁻¹": {"r²SCAN": 924, "HSE06": 1029, "PBEsol": 933, "RPBE": 895}, "methods'_range_as_%_of_their_mean": 14.3}], "light_atoms_in_r²SCAN": [{"atom": "N#1", "neighbours_Å": {"O#2": 1.361, "O#3": 1.373, "Zr#4": 2.41, "Zr#5": 2.595, "Zr#6": 2.929}, "principal_axes": [{"axis": "-0.58 0.11 0.81", "force_constant_eV/Å²": 42.8, "own_wavenumber_cm⁻¹": 911, "quartiles_cm⁻¹": [390, 1100, 1100]}, {"axis": "-0.15 0.96 -0.25", "force_constant_eV/Å²": 29.4, "own_wavenumber_cm⁻¹": 755, "quartiles_cm⁻¹": [310, 920, 920]}, {"axis": "0.80 0.27 0.53", "force_constant_eV/Å²": 4.3, "own_wavenumber_cm⁻¹": 289, "quartiles_cm⁻¹": [210, 240, 320]}]}], "bonds_by_method_Å": {"mean from N#1 to O#2 and O#3": {"r²SCAN": 1.367, "HSE06": 1.348, "PBEsol": 1.365, "RPBE": 1.377}}, "host_crystal": {"primitive_cell_Å": ["5.1534 0.0000 -0.0098", "0.0000 5.2249 0.0000", "-0.8617 0.0000 5.2606"], "supercell_matrices": {"72 sites": [[-1, 1, 1], [-1, -1, 1], [1, 0, 2]]}}, "run_times": ["r²SCAN relaxation, force constants and local modes, in VASP, in the small cell (73 atoms): 2,985 s on 16 vCPUs (AMD EPYC).", "HSE06 relaxation and displacements, in VASP, in the small cell (73 atoms): 20,507 s on 32 vCPUs (Intel Xeon).", "PBEsol relaxation and displacements, in VASP, in the small cell (73 atoms): 890 s on 16 vCPUs (AMD EPYC).", "RPBE relaxation and displacements, in VASP, in the small cell (73 atoms): 1,807 s on 16 vCPUs (AMD EPYC).", "r²SCAN single point at another spin, in VASP, in the small cell (73 atoms): 344 s on 16 vCPUs (AMD EPYC)."]}